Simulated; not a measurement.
{"material": "I4/mmm CaO₂(001) on P4/nmm WO₃(001)", "family": "junctions of semiconductors and insulators", "design": {"substrate": "WO3", "film": "CaO2", "fit": 1}, "method": "One abrupt interface between two stoichiometric slabs in vacuum, at 0 K, with the film strained to the substrate. Indices are on the axes of each space group's standard setting. Each crystal was relaxed beforehand in r²SCAN+rVV10 in VASP. The learned potential PET-MAD ranked its faces and endings, and with D3 chose the arrangement, and but for magnetic metals and some other magnets set the film's thinning and inner displacements and each slab's far face, which DFT holds as they are. r²SCAN+rVV10 in our DFT code (PAW, 480 eV, dipole correction) relaxed up to 6 Å on each side of the interface, and the same atoms of each slab alone, for up to three pairs of endings. The values are those of the pair with the highest work of separation less the cost of its two cuts, which is the potential's less what the bare slabs gain in DFT. Band edges are those of the unstrained bulk crystals in HSE06, plus any spin–orbit shift from r²SCAN in VASP, lined up by the atoms' potentials in each slab's middle, and followed to the interface along any field there.", "check_against_measurements": {"summary": "The valence offsets were compared with published measurements on 103 pairs, whatever face was measured, and the conduction offsets on 40, many of them derived from measured gaps. They were 0.91 and 0.93 eV off (root mean square). Half of the valence offsets were within 0.38 eV, but 19 missed by over 1 eV, and the worst by 3.9 eV. Sorted afterwards, those with a face that is said to be made neutral by a partly filled plane, or with a warning of a field, did no better than predicting no change, and those with a gap of over 6 eV were about 1.2 eV off. The work and the dipole are unchecked. About a fifth of the library was added after this comparison: most of its magnets, ordered alloys and semimetals, every crystal of over 24 atoms, and those with Pr, Nd or a noble gas.", "properties": {"valence offset": {"bar": "missed, with a mean error in a change of 0.92 eV, against a bar of 0.35 and 1.76 for predicting no change", "least_change_taken_as_resolved": "0.95 eV"}, "conduction offset": {"bar": "missed, with a mean error in a change of 0.70 eV, against a bar of 0.35 and 1.42 for predicting no change", "least_change_taken_as_resolved": "0.95 eV"}}}, "known_limit": "Our DFT code often warns that a k-mesh, which is shifted off Γ, lacks the crystal's symmetry. For 107 bulk crystals with that warning, the HSE06 gaps were within 0.1 eV of VASP's. Its effect on the slabs is untested.", "warnings": ["Nothing tests how far the two crystals would react in time, or whether this interface could be grown. Other faces, endings or oxygen contents can give very different values."], "caution": "Some of these results are doubtful; see the notes after them.", "substrate": {"formula": "WO3", "space_group": "P4/nmm", "lattice_lengths_A": [5.302, 5.302, 3.92], "face": "(001)", "cells_in_the_ending": 1, "outer_planes_before_relaxing": "O, WO₄ at 2.0 Å, W at 2.3 Å (the cut goes through a plane of O₂, and leaves it partly filled, with O)", "on_the_relaxed_bare_face": "each element's outermost atom lies at a depth of 0.0 Å for O and 1.7 Å for W", "hse06_gap_eV": 1.66, "r2scan_rvv10_gap_without_spin_orbit_coupling_eV": 0.94, "spin_orbit_coupling_included": true, "bare_ionisation_energy_eV": 8.52, "bare_electron_affinity_eV": 6.85}, "film": {"formula": "CaO2", "space_group": "I4/mmm", "lattice_lengths_A": [3.273, 3.273, 6.634], "face": "(001)", "cells_in_the_ending": 1, "outer_planes_before_relaxing": "O, Ca at 0.8 Å, O at 1.5 Å", "on_the_relaxed_bare_face": "each element's outermost atom lies at a depth of 0.0 Å for O and 0.8 Å for Ca", "note": "The lattice lengths are the unstrained crystal's, and the bare levels the strained film's.", "hse06_gap_eV": 5.11, "r2scan_rvv10_gap_without_spin_orbit_coupling_eV": 3.51, "spin_orbit_coupling_included": false, "bare_ionisation_energy_eV": 6.59, "bare_electron_affinity_eV": 1.48}, "fit": "5 cells of CaO₂(001) on 2 of WO₃(001), with [2-10] along [110], in 56.2 Å² and 186 atoms; the film is strained by +2.5% and +2.5% in the plane and −2.0% along its normal", "values": {"valence_offset_eV": 0.86, "conduction_offset_eV": 4.3, "work_of_separation_J_per_m2": 0.35, "shortest_distance_across_A": 2.51, "interface_dipole_eV": -1.07, "alignment": "staggered (type II), with the lower conduction edge in WO₃ and the higher valence edge in CaO₂"}, "standard_errors": {}, "definitions": {"valence_offset_eV": "The film's valence edge less the substrate's.", "conduction_offset_eV": "The film's conduction edge less the substrate's.", "work_of_separation_J_per_m2": "The energy to part the interface into two relaxed slabs, with the film still strained.", "shortest_distance_across_A": "The shortest distance between an atom of the substrate and one of the film.", "interface_dipole_eV": "How far joining raises the film's levels against the substrate's, from where a common vacuum level puts them."}, "search": ["the learned potential PET-MAD, with D3's dispersion, relaxed 32 placings, and has a work of separation of 0.42 J/m² for this one", "WO₃ ends, before relaxing and in one cell of its face, in O, WO₄ at 2.0 Å, W at 2.3 Å (the cut goes through a plane of O₂, and leaves it partly filled, with O)", "CaO₂ ends, before relaxing and in one cell of its face, in O, Ca at 0.8 Å, O at 1.5 Å"], "other_endings": [], "bonding": "shortest distance across 2.51 Å (Ca–O, the film's atom first); contacts within 1.17 times their covalent radii and 0.7 Å of both atoms' shortest: Ca–O 7.1 per nm² at 2.51–2.52 Å", "structure": {"cell_A": [[5.302, 5.302, 0.0], [-5.302, 5.302, 0.0], [0.0, 0.0, 56.0]], "symbols": "O W O O O O W O O W O O O O W O O W O O O O W O O W O O O O W O O W O O O O W O O W O O O O W O O W O O O O W O O W O O O O W O O W O O O O W O O W O O O O W O O W O O O O W O O W O O O O W O O Ca O O Ca O O Ca O O Ca O O Ca O O Ca O O Ca O O Ca O O Ca O O Ca O O Ca O O Ca O O Ca O O Ca O O Ca O O Ca O O Ca O O Ca O O Ca O O Ca O O Ca O O Ca O O Ca O O Ca O O Ca O O Ca O O Ca O O Ca O O Ca O O Ca O", "substrate_atoms": 96, "positions_from_the_learned_potential_A": [[-0.0, 2.65, 6.68], [0.01, 2.65, 8.36], [-1.35, 6.6, 8.64], [-3.95, 6.6, 8.64], [1.35, 4.01, 8.63], [3.94, 4.0, 8.63], [-2.65, 5.3, 9.06], [-0.0, 2.66, 10.69], [-2.65, 5.3, 10.77], [0.0, 2.65, 12.44], [-1.33, 6.63, 12.7], [1.33, 1.33, 12.7], [1.33, 3.98, 12.7], [3.98, 3.98, 12.7], [-2.65, 5.3, 12.96], [0.0, 2.65, 14.61], [-2.65, 5.3, 14.71], [0.0, 2.65, 16.36], [-1.33, 6.63, 16.62], [1.33, 1.33, 16.62], [1.33, 3.98, 16.62], [3.98, 3.98, 16.62], [-2.65, 5.3, 16.88], [0.0, 2.65, 18.53], [-2.65, 5.3, 18.63], [0.0, 2.65, 20.28], [-1.33, 6.63, 20.54], [1.33, 1.33, 20.54], [1.33, 3.98, 20.54], [3.98, 3.98, 20.54], [-2.65, 5.3, 20.8], [0.0, 2.65, 22.45], [-2.65, 5.3, 22.55], [0.0, 2.65, 24.2], [-1.33, 6.63, 24.46], [1.33, 1.33, 24.46], [1.33, 3.98, 24.46], [3.98, 3.98, 24.46], [-2.65, 5.3, 24.71], [-0.0, 2.64, 26.38], [-2.65, 5.31, 26.49], [-0.03, 2.63, 28.1], [-1.3, 6.68, 28.49], [1.29, 1.33, 28.51], [1.31, 3.92, 28.51], [-1.29, 9.26, 28.5], [-2.62, 5.34, 28.67], [-2.64, 5.3, 30.4], [-0.0, 7.95, 6.68], [0.01, 7.96, 8.36], [3.95, 6.6, 8.64], [1.35, 6.6, 8.64], [-3.96, 4.01, 8.63], [-1.36, 4.0, 8.63], [2.66, 5.3, 9.06], [-0.0, 7.96, 10.69], [2.65, 5.3, 10.77], [0.0, 7.95, 12.44], [-1.33, 1.33, 12.7], [1.33, 6.63, 12.7], [1.33, 9.28, 12.7], [-1.33, 3.98, 12.7], [2.65, 5.3, 12.96], [0.0, 7.95, 14.61], [2.65, 5.3, 14.71], [0.0, 7.95, 16.36], [-1.33, 1.33, 16.62], [1.33, 6.63, 16.62], [1.33, 9.28, 16.62], [-1.33, 3.98, 16.62], [2.65, 5.3, 16.88], [0.0, 7.95, 18.53], [2.65, 5.3, 18.63], [0.0, 7.95, 20.28], [-1.33, 1.33, 20.54], [1.33, 6.63, 20.54], [1.33, 9.28, 20.54], [-1.33, 3.98, 20.54], [2.65, 5.3, 20.8], [0.0, 7.95, 22.45], [2.65, 5.3, 22.55], [0.0, 7.95, 24.2], [-1.33, 1.33, 24.46], [1.33, 6.63, 24.46], [1.33, 9.28, 24.46], [-1.33, 3.98, 24.46], [2.65, 5.3, 24.71], [-0.0, 7.98, 26.36], [2.65, 5.29, 26.49], [0.04, 7.98, 28.08], [-1.33, 1.36, 28.49], [1.28, 6.63, 28.46], [1.32, 9.25, 28.47], [-1.28, 3.98, 28.49], [2.62, 5.26, 28.67], [2.62, 5.32, 30.4], [2.03, 3.68, 49.32], [-2.18, 6.89, 48.5], [2.08, 3.74, 47.82], [-2.37, 6.92, 46.05], [2.08, 3.7, 45.3], [-2.01, 6.86, 44.6], [2.23, 3.68, 42.85], [-2.01, 6.86, 42.1], [2.23, 3.68, 41.35], [-2.01, 6.86, 39.6], [2.23, 3.68, 38.85], [-2.01, 6.86, 38.1], [2.23, 3.68, 36.35], [-2.21, 6.9, 35.53], [1.87, 3.71, 34.9], [-2.05, 6.67, 33.15], [1.84, 3.95, 32.29], [-2.24, 7.41, 31.89], [-0.09, 7.92, 49.32], [1.0, 5.83, 48.5], [-0.04, 7.98, 47.82], [0.82, 5.86, 46.05], [-0.04, 7.94, 45.3], [1.17, 5.8, 44.6], [0.11, 7.92, 42.85], [1.17, 5.8, 42.1], [0.11, 7.92, 41.35], [1.17, 5.8, 39.6], [0.11, 7.92, 38.85], [1.17, 5.8, 38.1], [0.11, 7.92, 36.35], [0.98, 5.84, 35.54], [-0.26, 8.0, 34.93], [1.19, 5.98, 33.16], [-0.07, 7.96, 32.58], [0.49, 5.8, 31.87], [-4.33, 5.8, 49.32], [-3.24, 3.71, 48.5], [-4.28, 5.86, 47.82], [-3.43, 3.74, 46.05], [-4.28, 5.82, 45.3], [-3.07, 3.68, 44.6], [-4.13, 5.8, 42.85], [-3.07, 3.68, 42.1], [-4.13, 5.8, 41.35], [-3.07, 3.68, 39.6], [-4.13, 5.8, 38.85], [-3.07, 3.68, 38.1], [-4.13, 5.8, 36.35], [-3.25, 3.71, 35.56], [-4.48, 5.91, 34.9], [-3.41, 3.95, 33.19], [-4.07, 6.03, 32.28], [-3.21, 3.23, 31.92], [-1.15, 4.74, 49.32], [-0.06, 2.65, 48.5], [-1.1, 4.8, 47.82], [-0.24, 2.68, 46.05], [-1.1, 4.76, 45.3], [0.11, 2.62, 44.6], [-0.95, 4.74, 42.85], [0.11, 2.62, 42.1], [-0.95, 4.74, 41.35], [0.11, 2.62, 39.6], [-0.95, 4.74, 38.85], [0.11, 2.62, 38.1], [-0.95, 4.74, 36.35], [-0.05, 2.65, 35.69], [-1.24, 4.78, 34.89], [-0.05, 2.64, 32.94], [-1.34, 4.56, 32.35], [-0.08, 2.65, 31.44], [3.09, 6.86, 49.32], [4.18, 4.77, 48.5], [3.14, 6.92, 47.82], [4.0, 4.8, 46.05], [3.14, 6.88, 45.3], [4.35, 4.74, 44.6], [3.29, 6.86, 42.85], [4.35, 4.74, 42.1], [3.29, 6.86, 41.35], [4.35, 4.74, 39.6], [3.29, 6.86, 38.85], [4.35, 4.74, 38.1], [3.29, 6.86, 36.35], [4.17, 4.78, 35.55], [2.98, 6.95, 34.89], [3.91, 4.62, 33.18], [3.32, 6.68, 32.34], [4.67, 4.83, 31.94]], "relaxed_positions_A": [[-0.0, 2.65, 6.68], [0.01, 2.65, 8.36], [-1.35, 6.6, 8.64], [-3.95, 6.6, 8.64], [1.35, 4.01, 8.63], [3.94, 4.0, 8.63], [-2.65, 5.3, 9.06], [-0.0, 2.66, 10.69], [-2.65, 5.3, 10.77], [0.0, 2.65, 12.44], [-1.33, 6.63, 12.7], [1.33, 1.33, 12.7], [1.33, 3.98, 12.7], [3.98, 3.98, 12.7], [-2.65, 5.3, 12.96], [0.0, 2.65, 14.61], [-2.65, 5.3, 14.71], [0.0, 2.65, 16.36], [-1.33, 6.63, 16.62], [1.33, 1.33, 16.62], [1.33, 3.98, 16.62], [3.98, 3.98, 16.62], [-2.65, 5.3, 16.88], [0.0, 2.65, 18.53], [-2.65, 5.3, 18.63], [0.0, 2.65, 20.28], [-1.33, 6.63, 20.54], [1.33, 1.33, 20.54], [1.33, 3.98, 20.54], [3.98, 3.98, 20.54], [-2.65, 5.3, 20.8], [0.0, 2.65, 22.45], [-2.65, 5.3, 22.55], [0.0, 2.65, 24.2], [-1.33, 6.63, 24.46], [1.33, 1.33, 24.46], [1.33, 3.98, 24.46], [3.98, 3.98, 24.46], [-2.65, 5.3, 24.74], [-0.0, 2.64, 26.39], [-2.65, 5.31, 26.49], [-0.02, 2.64, 28.12], [-1.31, 6.67, 28.5], [1.28, 1.32, 28.52], [1.32, 3.93, 28.52], [-1.29, 9.27, 28.52], [-2.64, 5.32, 28.74], [-2.64, 5.3, 30.46], [-0.0, 7.95, 6.68], [0.01, 7.96, 8.36], [3.95, 6.6, 8.64], [1.35, 6.6, 8.64], [-3.96, 4.01, 8.63], [-1.36, 4.0, 8.63], [2.66, 5.3, 9.06], [-0.0, 7.96, 10.69], [2.65, 5.3, 10.77], [0.0, 7.95, 12.44], [-1.33, 1.33, 12.7], [1.33, 6.63, 12.7], [1.33, 9.28, 12.7], [-1.33, 3.98, 12.7], [2.65, 5.3, 12.96], [0.0, 7.95, 14.61], [2.65, 5.3, 14.71], [0.0, 7.95, 16.36], [-1.33, 1.33, 16.62], [1.33, 6.63, 16.62], [1.33, 9.28, 16.62], [-1.33, 3.98, 16.62], [2.65, 5.3, 16.88], [0.0, 7.95, 18.53], [2.65, 5.3, 18.63], [0.0, 7.95, 20.28], [-1.33, 1.33, 20.54], [1.33, 6.63, 20.54], [1.33, 9.28, 20.54], [-1.33, 3.98, 20.54], [2.65, 5.3, 20.8], [0.0, 7.95, 22.45], [2.65, 5.3, 22.55], [0.0, 7.95, 24.2], [-1.33, 1.33, 24.46], [1.33, 6.63, 24.46], [1.33, 9.28, 24.46], [-1.33, 3.98, 24.46], [2.65, 5.3, 24.74], [-0.0, 7.97, 26.37], [2.65, 5.3, 26.49], [0.01, 7.97, 28.1], [-1.33, 1.36, 28.5], [1.28, 6.63, 28.48], [1.32, 9.25, 28.49], [-1.28, 3.98, 28.5], [2.63, 5.28, 28.75], [2.63, 5.32, 30.46], [2.01, 3.67, 49.3], [-2.2, 6.88, 48.48], [2.06, 3.72, 47.8], [-2.38, 6.91, 46.03], [2.07, 3.69, 45.28], [-2.03, 6.85, 44.58], [2.22, 3.66, 42.83], [-2.03, 6.85, 42.08], [2.22, 3.66, 41.33], [-2.03, 6.85, 39.58], [2.22, 3.67, 38.83], [-2.03, 6.85, 38.08], [2.22, 3.66, 36.33], [-2.2, 6.9, 35.54], [1.86, 3.71, 34.88], [-2.03, 6.69, 33.14], [1.86, 3.92, 32.4], [-2.24, 7.41, 31.86], [-0.11, 7.91, 49.3], [0.99, 5.82, 48.48], [-0.06, 7.97, 47.8], [0.8, 5.85, 46.03], [-0.06, 7.93, 45.28], [1.16, 5.79, 44.58], [0.09, 7.91, 42.83], [1.16, 5.79, 42.08], [0.09, 7.91, 41.33], [1.16, 5.79, 39.58], [0.09, 7.91, 38.83], [1.16, 5.79, 38.08], [0.09, 7.91, 36.33], [0.98, 5.83, 35.55], [-0.26, 8.01, 34.91], [1.19, 5.99, 33.15], [-0.06, 7.96, 32.59], [0.5, 5.79, 31.86], [-4.35, 5.79, 49.3], [-3.26, 3.7, 48.48], [-4.3, 5.85, 47.8], [-3.44, 3.73, 46.03], [-4.3, 5.81, 45.28], [-3.09, 3.66, 44.58], [-4.15, 5.79, 42.83], [-3.09, 3.67, 42.08], [-4.15, 5.79, 41.33], [-3.09, 3.66, 39.58], [-4.15, 5.79, 38.83], [-3.09, 3.66, 38.08], [-4.15, 5.79, 36.33], [-3.24, 3.71, 35.58], [-4.47, 5.93, 34.88], [-3.41, 3.94, 33.19], [-4.09, 6.03, 32.39], [-3.19, 3.23, 31.9], [-1.17, 4.73, 49.3], [-0.08, 2.64, 48.48], [-1.12, 4.78, 47.8], [-0.26, 2.66, 46.03], [-1.12, 4.75, 45.28], [0.09, 2.6, 44.58], [-0.97, 4.73, 42.83], [0.09, 2.6, 42.08], [-0.97, 4.73, 41.33], [0.09, 2.6, 39.58], [-0.97, 4.73, 38.83], [0.09, 2.6, 38.08], [-0.97, 4.73, 36.33], [-0.05, 2.65, 35.71], [-1.23, 4.8, 34.87], [-0.04, 2.64, 32.98], [-1.3, 4.56, 32.45], [-0.08, 2.65, 31.47], [3.07, 6.85, 49.3], [4.17, 4.76, 48.48], [3.12, 6.91, 47.8], [3.98, 4.79, 46.03], [3.13, 6.87, 45.28], [4.34, 4.73, 44.58], [3.28, 6.85, 42.83], [4.34, 4.73, 42.08], [3.28, 6.85, 41.33], [4.34, 4.73, 39.58], [3.28, 6.85, 38.83], [4.34, 4.73, 38.08], [3.28, 6.85, 36.33], [4.19, 4.78, 35.58], [2.99, 6.97, 34.87], [3.94, 4.62, 33.18], [3.33, 6.7, 32.44], [4.67, 4.84, 31.92]], "largest_force_eV_per_A": 0.044}, "notes_on_the_results": {"warnings": ["The slab of WO₃ carries a field, by which its levels are put 0.14 eV lower at the interface than in its middle. The values are less sure for that.", "WO₃'s bare levels, and so the dipole, are those of its partly filled plane, and may be far from a real surface's. So may the line-up, where the crystals hardly bond.", "The slab of CaO₂ carries a field, by which its levels are put 0.14 eV higher at the interface than in its middle. The values are less sure for that.", "In the slab of CaO₂, the elements' potentials have shifted from the bulk's by amounts that differ by 0.29 eV, and their mean places its edges."]}, "run_times": ["structure search with the learned potential PET-MAD and D3 (186 atoms): 431 s on 16 vCPUs (AMD EPYC).", "r²SCAN+rVV10 potentials and edges of a bulk crystal in our DFT code, 2 runs (3 to 8 atoms): 4 to 8 s each on 16 vCPUs (AMD EPYC, Intel Xeon).", "HSE06 band edges of a bulk crystal in our DFT code, 2 runs (3 to 8 atoms): 5 to 6 s each on 16 vCPUs (AMD EPYC).", "r²SCAN+rVV10 relaxation of a slab in our DFT code, 3 runs (90 to 186 atoms): 43 to 715 s each on 16 vCPUs (AMD EPYC, Intel Xeon).", "r²SCAN+rVV10 single point of a slab in our DFT code, 3 runs (90 to 186 atoms): 104 to 580 s each on 16 vCPUs (Intel Xeon)."]}